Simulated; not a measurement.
{"material": "amorphous Si₅₁La₄₉ oxide", "family": "silicate, aluminate and oxynitride glasses", "design": {"Al": 0, "Mg": 0, "Sr": 0, "La": 49, "Y": 0, "Sc": 0, "Ta": 0, "Ti": 0, "nitrogen": 0}, "nominal_atomic_percent": {"Si": 18.51, "La": 17.79, "O": 63.7}, "method": "One small cell of this glass, which a learned potential quenched from the melt. r²SCAN in the DFT code relaxed the atoms without spin, in a cell whose volume the potential had set, and HSE06 was run on the result. A gap lies between a cell's highest filled and lowest empty levels at Γ, so tail and defect states count. The formation energy is from the elements' crystals and O₂ and N₂ molecules, with no correction. The quench is many orders of magnitude faster than any real melt's, and the glass has no hydrogen or pores, so a deposited film may be denser or lighter. This composition may crystallise or unmix when it is really melted.", "check_against_measurements": "None of these values has been checked against measurements.", "atoms_in_the_cell": {"La": 14, "O": 51, "Si": 15}, "shows_crystalline_order": false, "formation_energy_ev_per_atom": -3.347, "r2scan_gap_ev": 4.373, "hse06_gap_ev": 5.949, "relaxation": {"converged": true, "steps": 6, "energy_change_ev": -0.102, "largest_force_left_ev_per_angstrom": 0.035}, "structure_from_the_learned_potential": {"cubic_cell_side_angstrom": 10.583, "positions_angstrom": {"La": [[7.106, 10.517, 2.139], [3.784, 5.601, 6.192], [0.708, 9.234, 3.152], [1.564, 2.813, 4.583], [2.442, 10.217, 10.275], [2.645, 5.827, 1.012], [6.191, 0.007, 8.82], [0.182, 0.164, 7.154], [7.069, 5.71, 9.404], [9.163, 2.386, 10.306], [5.592, 1.8, 5.389], [8.515, 4.141, 4.34], [0.022, 5.124, 7.479], [6.662, 6.817, 2.429]], "O": [[0.08, 0.552, 9.726], [5.413, 10.209, 6.438], [3.125, 8.067, 0.719], [0.051, 0.692, 4.78], [0.195, 9.112, 0.653], [6.999, 8.261, 8.619], [5.701, 8.712, 1.385], [9.777, 5.61, 2.595], [6.495, 4.424, 3.19], [4.386, 5.807, 2.764], [8.372, 8.591, 6.347], [4.566, 3.308, 1.772], [1.092, 8.875, 5.818], [9.811, 3.017, 6.371], [8.291, 10.39, 10.541], [1.79, 9.142, 8.283], [1.35, 7.022, 3.074], [2.214, 3.772, 6.82], [2.053, 1.337, 7.947], [5.115, 4.849, 7.858], [8.418, 3.81, 8.467], [5.733, 3.577, 10.013], [5.176, 6.585, 0.026], [3.618, 8.14, 6.528], [8.344, 1.278, 7.838], [9.501, 0.139, 2.539], [7.232, 3.275, 6.183], [2.561, 10.493, 2.398], [9.556, 9.071, 8.681], [1.68, 4.48, 2.806], [8.743, 4.496, 0.433], [1.845, 6.607, 7.205], [4.224, 3.813, 4.507], [3.155, 1.136, 4.701], [7.551, 8.712, 3.748], [0.67, 3.396, 8.973], [3.29, 3.43, 9.178], [5.146, 0.784, 3.148], [8.877, 6.58, 8.015], [4.068, 9.271, 4.252], [7.041, 2.131, 1.094], [5.884, 7.746, 5.525], [4.84, 1.157, 0.046], [4.561, 9.16, 9.566], [0.322, 5.159, 4.914], [7.927, 6.388, 4.751], [5.214, 2.118, 7.793], [10.069, 2.671, 3.235], [7.933, 1.417, 4.216], [8.344, 6.914, 0.788], [0.41, 5.971, 0.265]], "Si": [[5.515, 2.472, 0.684], [4.839, 3.431, 8.628], [7.514, 7.884, 5.134], [2.003, 8.224, 6.987], [4.881, 4.287, 3.074], [0.66, 5.612, 3.392], [2.031, 2.907, 8.241], [8.402, 2.782, 7.2], [9.781, 9.812, 10.19], [9.479, 1.231, 3.741], [8.433, 8.124, 7.937], [4.765, 8.951, 5.693], [4.694, 8.138, 0.231], [9.554, 5.806, 0.94], [3.705, 0.146, 3.523]]}}, "structure_relaxed_by_dft": {"cubic_cell_side_angstrom": 10.583, "positions_angstrom": {"La": [[7.155, 10.51, 2.168], [3.785, 5.619, 6.153], [0.765, 9.224, 3.16], [1.586, 2.791, 4.557], [2.448, 10.24, 10.285], [2.62, 5.842, 0.995], [6.2, 0.004, 8.829], [0.168, 0.145, 7.155], [7.07, 5.729, 9.424], [9.142, 2.414, 10.243], [5.592, 1.797, 5.38], [8.508, 4.096, 4.297], [10.58, 5.133, 7.421], [6.629, 6.82, 2.456]], "O": [[0.096, 0.583, 9.716], [5.469, 10.196, 6.419], [3.13, 8.098, 0.761], [0.072, 0.674, 4.802], [0.225, 9.141, 0.655], [7.003, 8.25, 8.667], [5.72, 8.739, 1.383], [9.754, 5.618, 2.601], [6.469, 4.408, 3.197], [4.357, 5.802, 2.78], [8.362, 8.598, 6.392], [4.556, 3.31, 1.765], [1.108, 8.854, 5.804], [9.771, 3.025, 6.327], [8.314, 10.428, 10.556], [1.8, 9.146, 8.275], [1.371, 6.991, 3.086], [2.214, 3.813, 6.795], [2.024, 1.365, 7.872], [5.095, 4.816, 7.826], [8.42, 3.859, 8.421], [5.711, 3.572, 10.003], [5.168, 6.6, 0.059], [3.641, 8.157, 6.545], [8.314, 1.326, 7.862], [9.532, 0.096, 2.573], [7.208, 3.277, 6.158], [2.604, 10.509, 2.387], [9.551, 9.094, 8.704], [1.657, 4.456, 2.757], [8.712, 4.52, 0.42], [1.861, 6.614, 7.194], [4.194, 3.784, 4.481], [3.178, 1.097, 4.712], [7.537, 8.681, 3.793], [0.66, 3.436, 8.928], [3.27, 3.408, 9.162], [5.181, 0.777, 3.164], [8.89, 6.596, 8.075], [4.105, 9.253, 4.247], [7.012, 2.103, 1.075], [5.882, 7.709, 5.551], [4.765, 1.164, 0.046], [4.552, 9.168, 9.582], [0.321, 5.113, 4.888], [7.956, 6.356, 4.854], [5.203, 2.092, 7.802], [10.1, 2.636, 3.246], [7.96, 1.421, 4.199], [8.329, 6.931, 0.788], [0.397, 5.98, 0.282]], "Si": [[5.488, 2.462, 0.677], [4.821, 3.413, 8.623], [7.523, 7.856, 5.182], [2.023, 8.227, 6.977], [4.86, 4.287, 3.066], [0.655, 5.586, 3.377], [2.016, 2.928, 8.201], [8.376, 2.805, 7.175], [9.801, 9.854, 10.208], [9.51, 1.203, 3.753], [8.438, 8.131, 7.98], [4.791, 8.943, 5.693], [4.692, 8.154, 0.258], [9.532, 5.824, 0.945], [3.741, 0.133, 3.525]]}}, "run_times": ["a learned potential's quench at 7 K/ps in LAMMPS, 4 melts to a run, 4 runs (397 to 402 atoms): 3,229 to 3,455 s each on 4 vCPUs (AMD EPYC).", "a learned potential's quench of 6 small cells in LAMMPS (80 atoms): 234 s on 4 vCPUs (AMD EPYC).", "r²SCAN relaxation, 6 runs (77 to 80 atoms): 38 to 148 s each on 16 vCPUs (AMD EPYC, Intel Xeon).", "r²SCAN single point, 6 runs (77 to 80 atoms): 7 to 13 s each on 16 vCPUs (AMD EPYC, Intel Xeon).", "HSE06 single point, 6 runs (77 to 80 atoms): 14 to 36 s each on 16 vCPUs (Intel Xeon)."]}